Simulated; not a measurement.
{"formula": "Zr3Ti2Ir3", "space_group": "P6_3/mcm", "property": "a calculation that gave no result", "of": {"calculation": "magnetocrystalline anisotropy", "settings": {"functional": "r2SCAN", "self-consistent": false}}, "method": {"name": "magnetocrystalline anisotropy, for the crystal as relaxed in r²SCAN", "program": "dft"}, "caution": "The crystal's structure or ground state is in some doubt; see the notes after the results.", "structure": {"cell": {"a": 7.897, "c": 5.285}, "sites": [["Zr", "6g", 0.2477, 0, 0.25], ["Ti", "4d", "1/3", "2/3", 0], ["Ir", "6g", 0.5944, 0, 0.25]], "relaxed_in": "r²SCAN", "starting_structure": "a guess, made by putting other elements into another crystal's structure, and relaxing or resizing it with learned potentials"}, "ground_state": {"method": "r²SCAN", "program": "dft", "energy_above_hull_meV_per_atom": 1, "magnetic_order": "antiferromagnetic", "kind_of_order_is_decided_in_this_method": false}, "notes_on_the_results": {"notes": ["The anisotropy is not settled, since the spins' response to spin–orbit coupling could not be solved.", "The remaining notes are on the crystal's structure and ground state.", "The magnetic order is undecided, since the lowest states are too close to rank with confidence. DFT often gives a metal weak moments that the real one lacks, so this one's may not be real."]}, "run_times": {"this_calculation": ["r²SCAN single point with force-theorem magnetic anisotropy, stopped by an error (16 atoms, 175 k-points, spin-polarised): 57 s on 16 vCPUs (AMD EPYC)."]}}